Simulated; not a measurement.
{"series": "Clusters of 3 atoms on bare hexagonal La₂O₃(0001)", "what_changes": "the metal", "about": "These values are gathered from the members' own records, and the series may have further members that aren't given here. A pair of members is compared in the methods that have both. The methods disagree on it if two put it in opposite orders, each by more than any stated margin, and it's otherwise too close to tell if one is within that margin. Signs are counted likewise. A percentage is null where the mean size is within the margin. Agreement between methods doesn't show that they're right.", "quantities": [{"quantity": "heaped less flat, for the whole cluster (positive if flat is lower), in eV", "methods_and_checks": ["Slab DFT in our DFT code, on the lowest flat and heaped clusters that a search with learned potentials and DFT found. Each semilocal method relaxed those, and any hybrid's or VASP's values are single points. A positive binding is a gain. One that breaks or much stretches a bond of the slab counts as reacted, and is used only where no other was found, or where most clusters react. A cluster is heaped if an atom sits on top of others, or stands over 1.2 Å above one and clearly further from the slab, so an upright one counts. Any other is called flat, and can be tilted, puckered or even three-dimensional. Either may be a saddle. This method missed our own marks against measurements. In r²SCAN+rVV10, dimers' binding on metals had a median error of 47% (0.09 eV; always guessing the measured median gives 34%), too strong in 6 of 14, with the right sign in 10 of 11 changes over 0.1 eV. Lone atoms' binding, nearly all on metals, had a median error of 26% (0.53 eV; always guessing the measured median gives 15%), too strong in 21 of 26, with the right sign in 48 of 62 changes over 0.1 eV. Whether the flat cluster of six is the lower gave the observed wetting in 50 of 59 pairs, and wrongly said 'wets' in 9 and 'does not wet' in 0, while guessing that metals alone are wetted gets 50. No nitride, silica or passivated face was among these. The search can miss a form's lowest cluster, and the slab, its mesh or a sheet's cell can be too small. A search of twice the effort from another seed, on 25 random pairs whose surface mostly stays intact, ended over 0.1 eV lower for 8 of 129 structures and as much higher for 1 (by at most 1.2 eV, or 11% of that one's binding against free atoms). It found 6 forms that the first hadn't, and missed 3. With a denser mesh (and a metal one layer thicker) or a wider sheet, the binding per atom of 12 clusters of four against free atoms moved by at most 0.09 eV (2%). Heaped less flat moved by at most 0.11 eV (10% of its mean size), but for one case whose new search missed the lowest heap, by 2.0 eV."], "members": [{"member": "Co", "r²SCAN+rVV10": 0.88, "rev-vdW-DF2": 0.65}, {"member": "Cu", "r²SCAN+rVV10": 0.39, "PBEsol": 0.39, "rev-vdW-DF2": 0.29}, {"member": "Mo", "r²SCAN+rVV10": 1.74, "PBEsol": 1.5, "rev-vdW-DF2": 1.55}, {"member": "Rh", "r²SCAN+rVV10": 1.04, "PBEsol": 0.89, "rev-vdW-DF2": 0.82}, {"member": "W", "r²SCAN+rVV10": 1.99, "PBEsol": 1.78, "rev-vdW-DF2": 1.74}], "agreement": {"margin": 0.05, "all methods": {"on_each_member's_sign": {"agree": 5, "disagree": 0}, "on_each_pair's_order": {"agree": 10, "disagree": 0}}, "rev-vdW-DF2 against r²SCAN+rVV10": {"on_each_member's_sign": {"agree": 5, "disagree": 0}, "on_each_pair's_order": {"agree": 10, "disagree": 0}, "mean_difference": -0.198, "mean_absolute_difference_as_percent_of_the_mean_size": 16.4, "mean_absolute_difference_in_changes_between_members_as_percent_of_their_mean_size": 8.4}, "PBEsol against r²SCAN+rVV10": {"on_each_member's_sign": {"agree": 4, "disagree": 0}, "on_each_pair's_order": {"agree": 6, "disagree": 0}, "mean_difference": -0.15, "mean_absolute_difference_as_percent_of_the_mean_size": 11.6, "mean_absolute_difference_in_changes_between_members_as_percent_of_their_mean_size": 14.2}}}, {"quantity": "binding per atom, against lone adatoms, in eV", "methods_and_checks": ["Slab DFT in our DFT code, on the lowest flat and heaped clusters that a search with learned potentials and DFT found. Each semilocal method relaxed those, and any hybrid's or VASP's values are single points. A positive binding is a gain. One that breaks or much stretches a bond of the slab counts as reacted, and is used only where no other was found, or where most clusters react. A cluster is heaped if an atom sits on top of others, or stands over 1.2 Å above one and clearly further from the slab, so an upright one counts. Any other is called flat, and can be tilted, puckered or even three-dimensional. Either may be a saddle. This method missed our own marks against measurements. In r²SCAN+rVV10, dimers' binding on metals had a median error of 47% (0.09 eV; always guessing the measured median gives 34%), too strong in 6 of 14, with the right sign in 10 of 11 changes over 0.1 eV. Lone atoms' binding, nearly all on metals, had a median error of 26% (0.53 eV; always guessing the measured median gives 15%), too strong in 21 of 26, with the right sign in 48 of 62 changes over 0.1 eV. Whether the flat cluster of six is the lower gave the observed wetting in 50 of 59 pairs, and wrongly said 'wets' in 9 and 'does not wet' in 0, while guessing that metals alone are wetted gets 50. No nitride, silica or passivated face was among these. The search can miss a form's lowest cluster, and the slab, its mesh or a sheet's cell can be too small. A search of twice the effort from another seed, on 25 random pairs whose surface mostly stays intact, ended over 0.1 eV lower for 8 of 129 structures and as much higher for 1 (by at most 1.2 eV, or 11% of that one's binding against free atoms). It found 6 forms that the first hadn't, and missed 3. With a denser mesh (and a metal one layer thicker) or a wider sheet, the binding per atom of 12 clusters of four against free atoms moved by at most 0.09 eV (2%). Heaped less flat moved by at most 0.11 eV (10% of its mean size), but for one case whose new search missed the lowest heap, by 2.0 eV."], "members": [{"member": "Co", "r²SCAN+rVV10": 1.11, "PBEsol": 1.9, "rev-vdW-DF2": 1.61}, {"member": "Cu", "r²SCAN+rVV10": 0.99, "PBEsol": 1.11, "rev-vdW-DF2": 0.96}, {"member": "Ir", "note": "The surface reacts, and a lower structure may well have been missed.", "r²SCAN+rVV10": 1.54, "PBEsol": 1.66, "rev-vdW-DF2": 1.58}, {"member": "Mo", "r²SCAN+rVV10": 2.14, "PBEsol": 2.89, "rev-vdW-DF2": 2.61}, {"member": "Rh", "r²SCAN+rVV10": 0.88, "PBEsol": 0.85, "rev-vdW-DF2": 0.85}, {"member": "W", "r²SCAN+rVV10": 2.39, "PBEsol": 2.21, "rev-vdW-DF2": 2.26}], "agreement": {"margin": 0.04, "all methods": {"on_each_member's_sign": {"agree": 6, "disagree": 0}, "on_each_pair's_order": {"agree": 13, "disagree": 2}}, "PBEsol against r²SCAN+rVV10": {"on_each_member's_sign": {"agree": 6, "disagree": 0}, "on_each_pair's_order": {"agree": 13, "disagree": 2}, "mean_difference": 0.262, "mean_absolute_difference_as_percent_of_the_mean_size": 22.0, "mean_absolute_difference_in_changes_between_members_as_percent_of_their_mean_size": 62.9}, "rev-vdW-DF2 against r²SCAN+rVV10": {"on_each_member's_sign": {"agree": 6, "disagree": 0}, "on_each_pair's_order": {"agree": 13, "disagree": 1, "too_close_to_tell": 1}, "mean_difference": 0.137, "mean_absolute_difference_as_percent_of_the_mean_size": 13.3, "mean_absolute_difference_in_changes_between_members_as_percent_of_their_mean_size": 41.3}}}, {"quantity": "energy per atom over the bulk metal, in eV", "methods_and_checks": ["Slab DFT in our DFT code, on the lowest flat and heaped clusters that a search with learned potentials and DFT found. Each semilocal method relaxed those, and any hybrid's or VASP's values are single points. A positive binding is a gain. One that breaks or much stretches a bond of the slab counts as reacted, and is used only where no other was found, or where most clusters react. A cluster is heaped if an atom sits on top of others, or stands over 1.2 Å above one and clearly further from the slab, so an upright one counts. Any other is called flat, and can be tilted, puckered or even three-dimensional. Either may be a saddle. This method missed our own marks against measurements. In r²SCAN+rVV10, dimers' binding on metals had a median error of 47% (0.09 eV; always guessing the measured median gives 34%), too strong in 6 of 14, with the right sign in 10 of 11 changes over 0.1 eV. Lone atoms' binding, nearly all on metals, had a median error of 26% (0.53 eV; always guessing the measured median gives 15%), too strong in 21 of 26, with the right sign in 48 of 62 changes over 0.1 eV. Whether the flat cluster of six is the lower gave the observed wetting in 50 of 59 pairs, and wrongly said 'wets' in 9 and 'does not wet' in 0, while guessing that metals alone are wetted gets 50. No nitride, silica or passivated face was among these. The search can miss a form's lowest cluster, and the slab, its mesh or a sheet's cell can be too small. A search of twice the effort from another seed, on 25 random pairs whose surface mostly stays intact, ended over 0.1 eV lower for 8 of 129 structures and as much higher for 1 (by at most 1.2 eV, or 11% of that one's binding against free atoms). It found 6 forms that the first hadn't, and missed 3. With a denser mesh (and a metal one layer thicker) or a wider sheet, the binding per atom of 12 clusters of four against free atoms moved by at most 0.09 eV (2%). Heaped less flat moved by at most 0.11 eV (10% of its mean size), but for one case whose new search missed the lowest heap, by 2.0 eV."], "members": [{"member": "Co", "r²SCAN+rVV10": 2.02, "PBEsol": 2.2, "rev-vdW-DF2": 2.06}, {"member": "Cu", "r²SCAN+rVV10": 1.74, "PBEsol": 1.72, "rev-vdW-DF2": 1.55}, {"member": "Ir", "note": "The surface reacts, and a lower structure may well have been missed.", "r²SCAN+rVV10": 2.96, "PBEsol": 2.87, "rev-vdW-DF2": 2.86}, {"member": "Mo", "r²SCAN+rVV10": 3.04, "PBEsol": 3.08, "rev-vdW-DF2": 2.98}, {"member": "Rh", "r²SCAN+rVV10": 2.5, "PBEsol": 2.72, "rev-vdW-DF2": 2.59}, {"member": "W", "r²SCAN+rVV10": 3.79, "PBEsol": 3.74, "rev-vdW-DF2": 3.6}], "agreement": {"margin": 0.04, "all methods": {"on_each_member's_sign": {"agree": 6, "disagree": 0}, "on_each_pair's_order": {"agree": 15, "disagree": 0}}, "PBEsol against r²SCAN+rVV10": {"on_each_member's_sign": {"agree": 6, "disagree": 0}, "on_each_pair's_order": {"agree": 15, "disagree": 0}, "mean_difference": 0.0467, "mean_absolute_difference_as_percent_of_the_mean_size": 3.7, "mean_absolute_difference_in_changes_between_members_as_percent_of_their_mean_size": 16.7}, "rev-vdW-DF2 against r²SCAN+rVV10": {"on_each_member's_sign": {"agree": 6, "disagree": 0}, "on_each_pair's_order": {"agree": 15, "disagree": 0}, "mean_difference": -0.0683, "mean_absolute_difference_as_percent_of_the_mean_size": 4.2, "mean_absolute_difference_in_changes_between_members_as_percent_of_their_mean_size": 15.5}}}]}